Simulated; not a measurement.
{"film": "amorphous In–Ga–Zn oxide (In:Ga:Zn = 10:1:1)", "defect": "an oxygen vacancy", "series": "Oxygen vacancies in amorphous In–Ga–Zn oxide (In:Ga:Zn = 10:1:1), from site to site", "method": "Plane-wave PAW DFT in our DFT code, at the one k-point (¼, ¼, ¼) and at the film's own fixed lattice. r²SCAN found the structures, with the middle of a smooth cutoff at 330 eV in the searches and then at 540 eV. HSE06, DD-PBE0 and HISS are single points at those structures, at 510 eV. DD-PBE0 has 1/ε∞ = 0.25 of exact exchange, by the film's calculated ε∞, and HISS is a double range-separated hybrid. An even number of electrons was relaxed without spin, and then tested for a lower magnetic state in r²SCAN, but in the hybrids only at saddles with a narrow gap. \"HSE06, relaxed\" is no single point, but has each structure converged again in HSE06. At each charge DFT relaxed starting structures about the site, and for a full shell that stayed there a learned potential proposed more. The lowest form at the site was taken, which needn't be the lowest in the cell. Where hops were searched, it then settled, step by step, into any lower minimum that it reaches with its electrons kept, either over less than 0.2 eV or, if that minimum is no hop away, by a way no higher than its lowest hop. Values are for the settled form unless they say otherwise. A vacancy lies at that O site of the perfect film which is left over when all O are matched to those by the least movement, so it can move while trapped electrons stay on some of the same metals. An ionised one often settles at another site, and its main level then includes that move. Annealing, which wasn't done, would let an ionised one find lower sites and the glass close up further about it, and so raise its levels. A hop moves an O or H by over 1.5 Å to another site, or changes what an H is bonded to. It keeps any trapped electrons at every minimum and saddle on its way, and in r²SCAN has a barrier back of at least 0.15 eV. Its barrier is r²SCAN's highest saddle over the start, with no zero-point energy or correction for images. Where it has several, those within 0.1 eV of that one were tested too, and some lower ones, as where its prefactor is large. Its rate adds the waiting time over any of them that lengthens the wait by a quarter or more in some method. An untested one may still be the slowest. A rate is along that one way, and counts no time in any minimum but the start. A hop's end may fall further. A single hop may be undone, so these aren't the activation energies of diffusion. Climbing-image nudged elastic bands (NEBs) ran towards the likeliest neighbouring minima. A saddle was sought at each hump, and any that converged was relaxed down both sides, until saddles, or NEBs with no hump, joined the two ends, or a few rounds had run. The lowest hops found are given, with each sort of end in turn. Rates are from harmonic transition-state theory with quantum modes and no thermal expansion, times Skodje and Truhlar's tunnelling factor for a parabolic barrier. A prefactor is one saddle's rate divided by exp(−barrier/kT), so it includes the zero-point energy, which the barrier leaves out. Every method's rate has r²SCAN's prefactor, in which any other mode within 15 cm⁻¹ of zero counts as 15. The modes are the whole cell's, at the lower cutoff. Structures and charges are r²SCAN's. In, Ga and Zn count as bonded to O within 2.65, 2.35 and 2.5 Å, and to H within 2.45, 2.2 and 2.25. A bond to O is broken or made if it passes that by 0.15 Å on both sides. Coordinates are in Å from the O, the vacant site, the H or the middle of two H.", "film's_making": "The film is modelled by 7 cubic, periodic and stoichiometric cells of 177 atoms, with no surface and no hydrogen of their own. A learned potential cooled each from a melt, at 30 K/ps from 1,900 to 700 K, at no pressure. Most compositions were cooled more slowly, but those like this one then tend to crystallise. 1 more of this film's cells was dropped for beginning to crystallise. r²SCAN relaxed the cells to zero pressure, though a cube keeps a shear stress of about 1 GPa, and aged them: it put a vacancy (neutral, and +2) or a proton at each O, or a hydride beside each metal atom, relaxed, undid that and relaxed again, and kept any form that was over 0.04 eV lower with no O–O or metal–metal bond. A wider search can still find lower ones. A sputtered or ALD film isn't made so, and its structure may differ.", "known_errors": "At 34 sites r²SCAN's search was repeated with twice the effort and another seed. Of their 50 lowest barriers, 37 stayed within 0.05 eV. The rest moved by a median of 24%, and three several-fold, mostly as the defect began in another form. At the full cutoff and with opposite finite differences, 12 hops' r²SCAN prefactors moved by 0.08 of a decade (root mean square; 20%), but the harmonic approximation itself wasn't tested. Converged again in cells eight times as large, in r²SCAN at the lower cutoff, 61 barriers moved by 0.10 eV (root mean square; 12% of their mean), and most where the defect rearranges the film widely. Nine more had saddles whose filled level lay over r²SCAN's conduction edge or within 0.3 eV of it, and at least four of those ionised. Even with their electrons kept at the defect, the nine fell by 25% on average (17% in HSE06 at those structures), and two by over 75%. At the same structures, 31 r²SCAN barriers differed in VASP by 0.05 eV (root mean square; 6%). Against the RPA at the same structures, 36 barriers of defects with H were on average 12% lower in r²SCAN, and 7 to 8% in HSE06 and DD-PBE0, while HISS's scattered by 12%. For 24 of bare vacancies, the root mean square difference was 5% in HSE06 and DD-PBE0, 10% in r²SCAN and 14% in HISS. ", "lab_check": "We found no measured barrier or rate that is known to be this defect's, so these values are unchecked. Models of films' anneals and transistors' drift that were built on like calculations have missed their tests against measurements.", "cell": {"atoms": "In60 Ga6 Zn6 O105", "side_Å": 13.36, "film's_density_g/cm³": 6.57}, "site": "cell 4, site 117 (In3), an O that was chosen at random, apart from its cell's others", "charges": [{"charge": "+2", "start": {"vacant_O_site_in_the_perfect_film": {"its_metals_(and_how_many_O_each_has)": "In at 2.01 Å (4 O), In at 2.12 Å (6 O), In at 2.14 Å (5 O)", "Bader_charge_e": -1.28, "electron's_potential_energy_over_the_mean_at_O_eV": 0.16}}, "search": "10 relaxations at neighbouring places, 26 NEBs and 24 saddles", "hops": [{"hop": "the vacancy moves", "saddles_on_the_way": 3, "film's_change": {"furthest_move": "O by 1.77 Å", "move_over_0.5_Å": "6 O, 1 Ga and 3 In", "bonds_broken": "6 In–O and 1 Ga–O", "bonds_made": "8 In–O and 1 Ga–O"}, "saddle": {"its_unstable_mode_moves_most": "In", "moving_O's_metals": "Ga at 1.80 Å (4 O), In at 2.02 Å (5 O)", "atoms_within_3.5_Å_of_the_moving_O_xyz": "O 0.00 0.00 0.00; Ga -1.32 -0.14 1.21; In 1.74 -0.85 -0.60; O -2.13 1.50 0.81; In -1.26 2.49 -0.74; O -1.23 -0.18 3.05; O 3.23 -0.05 0.77; O -2.92 -1.18 1.10; O 0.74 -2.47 -2.16; O 1.94 -2.76 0.29; O 0.90 1.96 2.70", "imaginary_wavenumber_cm⁻¹": 32}, "end": {"metals_about_the_emptied_site": "In2Ga"}, "end_over_the_start_eV": {"r²SCAN": -0.39, "HSE06": -0.46, "DD-PBE0": -0.46, "HISS": -0.59, "HSE06, relaxed": -0.44}, "barrier_eV": {"r²SCAN": 0.64, "HSE06": 0.61, "DD-PBE0": 0.62, "HISS": 0.68}, "barrier's_range_across_methods": {"eV": 0.07, "percent_of_their_mean": 11}, "zero-point_change_eV": -0.02, "rates": {"100 °C": {"prefactor_THz": 12.0, "log10_of_the_rate_per_second": {"r²SCAN": 4.4, "HSE06": 4.8, "DD-PBE0": 4.7, "HISS": 3.9}, "range_in_decades": 0.9}, "250 °C": {"prefactor_THz": 12.0, "log10_of_the_rate_per_second": {"r²SCAN": 6.9, "HSE06": 7.2, "DD-PBE0": 7.1, "HISS": 6.5}, "range_in_decades": 0.7}, "400 °C": {"prefactor_THz": 12.0, "log10_of_the_rate_per_second": {"r²SCAN": 8.3, "HSE06": 8.5, "DD-PBE0": 8.4, "HISS": 8.0}, "range_in_decades": 0.5}}, "notes": ["At the saddle, a run in relaxed HSE06 failed."]}, {"hop": "the vacancy moves", "saddles_on_the_way": 2, "at_the_highest": "a rearrangement on the way", "film's_change": {"furthest_move": "O by 1.96 Å", "move_over_0.5_Å": "6 O and 1 In", "bonds_broken": "6 In–O and 1 Zn–O", "bonds_made": "4 In–O and 1 Zn–O"}, "saddle": {"its_unstable_mode_moves_most": "O", "moving_O's_metals": "In at 2.05 Å (5 O), In at 2.21 Å (5 O), In at 2.22 Å (5 O)", "atoms_within_3.5_Å_of_the_moving_O_xyz": "O 0.00 0.00 0.00; In -0.30 -0.97 1.79; In -0.72 -1.43 -1.52; In -0.43 1.87 -1.11; Zn 2.24 -0.87 -0.70; O 1.06 -0.82 -2.34; O -1.25 -2.48 0.20; O -1.42 0.56 -2.40; O 0.51 2.77 0.48; O 1.54 1.90 -2.07; O 1.21 -0.03 3.03; O 3.29 0.49 0.55; In 2.51 2.35 -0.27", "imaginary_wavenumber_cm⁻¹": 71}, "end": {"metals_about_the_emptied_site": "In3Zn"}, "end_over_the_start_eV": {"r²SCAN": -0.21, "HSE06": -0.23, "DD-PBE0": -0.24, "HISS": -0.24, "HSE06, relaxed": -0.2}, "barrier_eV": {"r²SCAN": 0.69, "HSE06": 0.78, "DD-PBE0": 0.78, "HISS": 0.92, "HSE06, relaxed": 0.82}, "barrier's_range_across_methods": {"eV": 0.22, "percent_of_their_mean": 28}, "zero-point_change_eV": -0.06, "other_saddles_that_slow_it": [{"over_r²SCAN's_highest_eV": {"r²SCAN": -0.06, "HSE06": -0.06, "DD-PBE0": -0.06, "HISS": -0.09}, "imaginary_wavenumber_cm⁻¹": 43, "zero-point_change_eV": -0.05, "prefactor_THz": {"100 °C": 39.0, "250 °C": 32.0, "400 °C": 30.0}}], "rates": {"100 °C": {"prefactor_THz": 120.0, "log10_of_the_rate_per_second": {"r²SCAN": 4.5, "HSE06": 3.3, "DD-PBE0": 3.3, "HISS": 1.6, "HSE06, relaxed": 2.9}, "range_in_decades": 2.9}, "250 °C": {"prefactor_THz": 100.0, "log10_of_the_rate_per_second": {"r²SCAN": 7.0, "HSE06": 6.2, "DD-PBE0": 6.2, "HISS": 5.0, "HSE06, relaxed": 5.9}, "range_in_decades": 2.1}, "400 °C": {"prefactor_THz": 92.0, "log10_of_the_rate_per_second": {"r²SCAN": 8.4, "HSE06": 7.8, "DD-PBE0": 7.8, "HISS": 6.9, "HSE06, relaxed": 7.5}, "range_in_decades": 1.6}}, "notes": ["Its rates count the other saddle given too, while the barrier and the prefactor beside them are those of r²SCAN's highest alone. A height over it is from single points at both saddles, as the search left them, with spin tested only at a narrow gap. Relaxed HSE06 takes HSE06's."]}, {"hop": "the vacancy moves", "saddles_on_the_way": 3, "at_the_highest": "a rearrangement on the way", "film's_change": {"furthest_move": "O by 2.05 Å", "move_over_0.5_Å": "5 O, 1 Ga and 4 In", "bonds_broken": "6 In–O and 1 Ga–O", "bonds_made": "6 In–O and 1 Ga–O"}, "saddle": {"its_unstable_mode_moves_most": "O", "moving_O's_metals": "In at 2.05 Å (4 O), In at 2.09 Å (4 O)", "atoms_within_3.5_Å_of_the_moving_O_xyz": "O 0.00 0.00 0.00; In -2.00 0.25 0.40; In 0.49 -0.48 -1.97; Ga 0.28 2.43 1.09; In 0.38 -2.58 0.78; O 1.26 -2.27 -1.14; O -1.48 2.05 1.29; O 1.63 1.89 2.17; O 1.90 -1.77 2.09; O -3.09 0.42 -1.31", "imaginary_wavenumber_cm⁻¹": 146}, "end": {"metals_about_the_emptied_site": "In2Ga"}, "end_over_the_start_eV": {"r²SCAN": 0.14, "HSE06": -0.02, "DD-PBE0": -0.02, "HISS": -0.15, "HSE06, relaxed": 0.01}, "barrier_eV": {"r²SCAN": 0.76, "HSE06": 0.63, "DD-PBE0": 0.63, "HISS": 0.55, "HSE06, relaxed": 0.65}, "barrier's_range_across_methods": {"eV": 0.21, "percent_of_their_mean": 32}, "zero-point_change_eV": 0.05, "rates": {"100 °C": {"prefactor_THz": 0.16, "log10_of_the_rate_per_second": {"r²SCAN": 1.0, "HSE06": 2.7, "DD-PBE0": 2.7, "HISS": 3.8, "HSE06, relaxed": 2.4}, "range_in_decades": 2.8}, "250 °C": {"prefactor_THz": 0.19, "log10_of_the_rate_per_second": {"r²SCAN": 4.0, "HSE06": 5.2, "DD-PBE0": 5.2, "HISS": 6.0, "HSE06, relaxed": 5.0}, "range_in_decades": 2.0}, "400 °C": {"prefactor_THz": 0.21, "log10_of_the_rate_per_second": {"r²SCAN": 5.7, "HSE06": 6.6, "DD-PBE0": 6.6, "HISS": 7.2, "HSE06, relaxed": 6.4}, "range_in_decades": 1.5}}}]}, {"charge": "0", "start": {"vacant_O_site_in_the_perfect_film": {"its_metals_(and_how_many_O_each_has)": "In at 2.01 Å (4 O), In at 2.12 Å (6 O), In at 2.14 Å (5 O)", "Bader_charge_e": -1.28, "electron's_potential_energy_over_the_mean_at_O_eV": 0.16}, "trapped_electrons": {"of_the_highest_filled_level": "In with 3 O has 25% (and gains 0.77 e), In with 5 O has 10% (and gains 0.30 e)", "closest_of_those_metals": "In–In at 3.01 Å, against 3.71 in the perfect film"}}, "search": "11 relaxations at neighbouring places, 14 NEBs and 18 saddles", "ionising": "It can give electrons to the conduction band. In r²SCAN the lowest such way found has its top 0.85 eV over the start. That is only an upper bound, and has no rate, since the band lies well over its true edge at this k-point. That way is lower than any hop that was found at this charge, so in r²SCAN it would probably ionise first.", "hops": [{"hop": "the vacancy moves", "saddles_on_the_way": 1, "film's_change": {"furthest_move": "O by 2.98 Å", "move_over_0.5_Å": "1 O and 1 In", "bonds_broken": "4 In–O", "bonds_made": "2 In–O"}, "saddle": {"its_unstable_mode_moves_most": "O", "moving_O's_metals": "In at 2.19 Å (5 O), In at 2.30 Å (6 O), In at 2.44 Å (5 O), In at 2.51 Å (4 O), In at 2.60 Å (5 O)", "atoms_within_3.5_Å_of_the_moving_O_xyz": "O 0.00 0.00 0.00; In -1.50 0.78 -1.39; In 1.62 1.44 -0.78; In 1.36 -1.57 -1.27; O 2.45 -0.36 0.21; In -0.64 1.82 1.61; In 1.42 -0.29 2.16; O 0.17 1.76 -2.23; O -1.87 2.29 0.00; O -2.66 -0.90 -1.06; In -1.79 -2.67 -0.56; O -0.33 -2.32 -2.27; O 2.13 -0.18 -2.62; O -0.34 -1.07 3.25", "imaginary_wavenumber_cm⁻¹": 203}, "end": {"trapped_electrons": {"of_the_highest_filled_level": "In with 4 O has 19% (and gains 0.61 e), In with 4 O has 13% (and gains 0.38 e)", "closest_of_those_metals": "In–In at 2.98 Å, against 3.53 in the perfect film"}, "metals_about_the_emptied_site": "In4"}, "end_over_the_start_eV": {"r²SCAN": 0.37, "HSE06": 0.31, "DD-PBE0": 0.31, "HISS": 0.28, "HSE06, relaxed": 0.31}, "barrier_eV": {"r²SCAN": 2.01, "HSE06": 2.22, "DD-PBE0": 2.26, "HISS": 2.62, "HSE06, relaxed": 2.22}, "barrier's_range_across_methods": {"eV": 0.62, "percent_of_their_mean": 27}, "zero-point_change_eV": -0.05, "rates": {"100 °C": {"prefactor_THz": 97.0, "log10_of_the_rate_per_second": {"DD-PBE0": -16.5, "HISS": -21.4}, "range_in_decades": 4.9}, "250 °C": {"prefactor_THz": 86.0, "log10_of_the_rate_per_second": {"DD-PBE0": -7.8, "HISS": -11.3}, "range_in_decades": 3.5}, "400 °C": {"prefactor_THz": 82.0, "log10_of_the_rate_per_second": {"DD-PBE0": -3.0, "HISS": -5.7}, "range_in_decades": 2.7}}, "notes": ["At the saddle, in r²SCAN, HSE06 and relaxed HSE06, the highest filled level lies over the conduction edge or within 0.3 eV of it, so in a larger cell the band may take its electrons.", "At the end, in r²SCAN, the highest filled level lies over the conduction edge or within 0.3 eV of it, so in a larger cell the band may take its electrons."]}]}], "note_on_the_runs": "A run of rough relaxations has up to four, with the time of all and the steps of the longest.", "run_times": ["rough r²SCAN relaxations of a search, in our DFT code, 6 runs (176 atoms): 196 to 963 s each on 8 vCPUs (AMD EPYC).", "rough r²SCAN bands, with their saddles and descents, in our DFT code, 40 runs (176 atoms): 123 to 1,730 s each on 8 vCPUs (AMD EPYC).", "r²SCAN saddle search and single point, in our DFT code, 5 runs (176 atoms): 324 to 663 s each on 8 vCPUs (AMD EPYC).", "single points in HSE06, DD-PBE0, HISS, with the search for lower states, in our DFT code, 8 runs (176 atoms): 39 to 113 s each on one H200.", "r²SCAN relaxation and single point, in our DFT code, 4 runs (176 atoms): 210 to 349 s each on 8 vCPUs (AMD EPYC).", "HSE06 relaxation and single point, in our DFT code, 4 runs (176 atoms): 21 to 28 s each on one H200.", "the whole cell's rough r²SCAN force constants, by finite differences, in our DFT code, 6 runs (176 atoms): 194 to 240 s each on one H200.", "HSE06 saddle search and single point, in our DFT code, 2 runs (176 atoms): 31 to 50 s each on one H200.", "HSE06 saddle search and single point, in our DFT code (176 atoms): 30 s on one H100.", "the whole cell's rough r²SCAN force constants, by finite differences, in our DFT code, 2 runs (176 atoms): 249 to 257 s each on one H100.", "single points in r²SCAN, HSE06, DD-PBE0, HISS, with the search for lower states, in our DFT code, 4 runs (176 atoms): 45 to 63 s each on one H100."]}